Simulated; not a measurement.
{"material": "C2/c Y₂GeO₅(10-1) on Fm-3m MgO(100)", "family": "junctions of semiconductors and insulators", "design": {"substrate": "MgO", "film": "Y2GeO5", "fit": 1}, "method": "One abrupt interface between two stoichiometric slabs in vacuum, at 0 K, with the film strained to the substrate. Indices are on the axes of each space group's standard setting. Each crystal was relaxed beforehand in r²SCAN+rVV10 in VASP. The learned potential PET-MAD ranked its faces and endings, and with D3 chose the arrangement, and but for magnetic metals and some other magnets set the film's thinning and inner displacements and each slab's far face, which DFT holds as they are. r²SCAN+rVV10 in our DFT code (PAW, 480 eV, dipole correction) relaxed up to 6 Å on each side of the interface, and the same atoms of each slab alone, for up to three pairs of endings. The values are those of the pair with the highest work of separation less the cost of its two cuts, which is the potential's less what the bare slabs gain in DFT. Band edges are those of the unstrained bulk crystals in HSE06, plus any spin–orbit shift from r²SCAN in VASP, lined up by the atoms' potentials in each slab's middle, and followed to the interface along any field there.", "check_against_measurements": {"summary": "The valence offsets were compared with published measurements on 103 pairs, whatever face was measured, and the conduction offsets on 40, many of them derived from measured gaps. They were 0.91 and 0.93 eV off (root mean square). Half of the valence offsets were within 0.38 eV, but 19 missed by over 1 eV, and the worst by 3.9 eV. Sorted afterwards, those with a face that is said to be made neutral by a partly filled plane, or with a warning of a field, did no better than predicting no change, and those with a gap of over 6 eV were about 1.2 eV off. The work and the dipole are unchecked. About a fifth of the library was added after this comparison: most of its magnets, ordered alloys and semimetals, every crystal of over 24 atoms, and those with Pr, Nd or a noble gas.", "properties": {"valence offset": {"bar": "missed, with a mean error in a change of 0.92 eV, against a bar of 0.35 and 1.76 for predicting no change", "least_change_taken_as_resolved": "0.95 eV"}, "conduction offset": {"bar": "missed, with a mean error in a change of 0.70 eV, against a bar of 0.35 and 1.42 for predicting no change", "least_change_taken_as_resolved": "0.95 eV"}}}, "known_limit": "Our DFT code often warns that a k-mesh, which is shifted off Γ, lacks the crystal's symmetry. For 107 bulk crystals with that warning, the HSE06 gaps were within 0.1 eV of VASP's. Its effect on the slabs is untested.", "warnings": ["Only those faces of Y₂GeO₅ that have small cells were tried, so it may have one of lower energy.", "Nothing tests how far the two crystals would react in time, or whether this interface could be grown. Other faces, endings or oxygen contents can give very different values."], "substrate": {"formula": "MgO", "space_group": "Fm-3m", "lattice_lengths_A": [4.185, 4.185, 4.185], "face": "(100)", "cells_in_the_ending": 1, "outer_planes_before_relaxing": "MgO, MgO at 2.1 Å", "on_the_relaxed_bare_face": "each element's outermost atom lies at a depth of 0.0 Å for O and 0.0 Å for Mg", "hse06_gap_eV": 6.69, "r2scan_rvv10_gap_without_spin_orbit_coupling_eV": 5.78, "spin_orbit_coupling_included": false, "bare_ionisation_energy_eV": 6.3, "bare_electron_affinity_eV": -0.39}, "film": {"formula": "Y2GeO5", "space_group": "C2/c", "lattice_lengths_A": [14.874, 6.804, 10.409], "face": "(10-1)", "cells_in_the_ending": 1, "outer_planes_before_relaxing": "O₂, Y₂O₂ at 0.4 Å, Ge₂O₂ at 1.0 Å, Y₂O₂ at 1.9 Å", "on_the_relaxed_bare_face": "each element's outermost atom lies at a depth of 0.0 Å for O, 0.8 Å for Y and 1.0 Å for Ge", "note": "The lattice lengths are the unstrained crystal's, and the bare levels the strained film's.", "hse06_gap_eV": 5.86, "r2scan_rvv10_gap_without_spin_orbit_coupling_eV": 4.73, "spin_orbit_coupling_included": true, "bare_ionisation_energy_eV": 7.8, "bare_electron_affinity_eV": 1.93}, "fit": "1 cell of Y₂GeO₅(10-1) on 10 of MgO(100), with [010] along [01-3], in 87.6 Å² and 308 atoms; the film is strained by +2.8% and −2.8% in the plane and −0.1% along its normal", "values": {"valence_offset_eV": -0.94, "conduction_offset_eV": -1.77, "work_of_separation_J_per_m2": 0.93, "shortest_distance_across_A": 2.07, "interface_dipole_eV": 0.56, "alignment": "staggered (type II), with the lower conduction edge in Y₂GeO₅ and the higher valence edge in MgO"}, "standard_errors": {}, "definitions": {"valence_offset_eV": "The film's valence edge less the substrate's.", "conduction_offset_eV": "The film's conduction edge less the substrate's.", "work_of_separation_J_per_m2": "The energy to part the interface into two relaxed slabs, with the film still strained.", "shortest_distance_across_A": "The shortest distance between an atom of the substrate and one of the film.", "interface_dipole_eV": "How far joining raises the film's levels against the substrate's, from where a common vacuum level puts them."}, "search": ["the learned potential PET-MAD, with D3's dispersion, relaxed 32 placings, and has a work of separation of 1.09 J/m² for this one", "MgO ends, before relaxing and in one cell of its face, in MgO, MgO at 2.1 Å", "Y₂GeO₅ ends, before relaxing and in one cell of its face, in O₂, Y₂O₂ at 0.4 Å, Ge₂O₂ at 1.0 Å, Y₂O₂ at 1.9 Å"], "other_endings": [], "bonding": "shortest distance across 2.07 Å (O–Mg, the film's atom first); contacts within 1.17 times their covalent radii and 0.7 Å of both atoms' shortest: O–Mg 4.6 per nm² at 2.07–2.35 Å, Y–O 2.3 per nm² at 2.27–2.32 Å", "structure": {"cell_A": [[2.959, 5.918, 0.0], [-11.836, 5.918, 0.0], [0.0, 0.0, 51.84]], "symbols": "Mg O Mg O Mg O Mg O Mg O Mg O Mg O Mg O Mg O Mg O Mg O Mg O Mg O Mg O Mg O Mg O Mg O Mg O Mg O Mg O Mg O Mg O Mg O Mg O Mg O Mg O Mg O Mg O Mg O Mg O Mg O Mg O Mg O Mg O Mg O Mg O Mg O Mg O Mg O Mg O Mg O Mg O Mg O Mg O Mg O Mg O Mg O Mg O Mg O Mg O Mg O Mg O Mg O Mg O Mg O Mg O Mg O Mg O Mg O Mg O Mg O Mg O Mg O Mg O Mg O Mg O Mg O Mg O Mg O Mg O Mg O Mg O Mg O Mg O Mg O Mg O Mg O Mg O Mg O Mg O Mg O Mg O Mg O Mg O Mg O Mg O Mg O Mg O Mg O Mg O O O O O Y Y O O Ge Ge Y Y O O O O O O O O Y Y Ge Ge O O Y Y O O O O O O O O Y Y O O Ge Ge Y Y O O O O O O O O Y Y Ge Ge O O Y Y O O O O O O O O Y Y O O Ge Ge Y Y O O O O O O O O Y Y Ge Ge O O Y Y O O O O O O O O Y Y O O Ge Ge Y Y O O O O O O O O Y Y Ge Ge O O Y Y O O O O", "substrate_atoms": 180, "positions_from_the_learned_potential_A": [[-8.88, 5.92, 6.61], [-7.4, 7.4, 6.59], [-7.4, 7.4, 8.7], [-8.88, 5.92, 8.72], [-5.92, 8.88, 10.79], [-7.4, 7.4, 10.81], [-7.4, 7.4, 12.89], [-8.88, 8.88, 12.89], [-8.88, 5.92, 14.98], [-7.4, 7.4, 14.98], [-7.4, 7.4, 17.08], [-5.92, 5.92, 17.08], [-8.88, 5.92, 19.2], [-7.4, 7.4, 19.16], [-7.41, 7.41, 21.3], [-8.85, 5.93, 21.29], [-8.88, 5.86, 23.57], [-7.32, 7.38, 23.66], [-8.88, 8.88, 6.61], [-7.4, 10.36, 6.59], [-7.4, 10.36, 8.7], [-8.88, 8.88, 8.72], [-8.88, 5.92, 10.79], [-7.4, 10.36, 10.81], [-7.4, 10.36, 12.89], [2.96, 5.92, 12.89], [-8.88, 8.88, 14.98], [-7.4, 10.36, 14.98], [-7.4, 10.36, 17.08], [-5.92, 8.88, 17.08], [-8.87, 8.88, 19.2], [-7.39, 10.35, 19.17], [-7.38, 10.34, 21.34], [-8.87, 8.87, 21.31], [-8.96, 8.93, 23.51], [-7.38, 10.33, 23.43], [-2.96, 8.88, 6.61], [-4.44, 4.44, 6.59], [-4.44, 4.44, 8.7], [-2.96, 8.88, 8.72], [-2.96, 5.92, 10.79], [-4.44, 4.44, 10.81], [-4.44, 4.44, 12.89], [-5.92, 5.92, 12.89], [-2.96, 8.88, 14.98], [-4.44, 4.44, 14.98], [-4.44, 4.44, 17.08], [-2.96, 2.96, 17.08], [-5.92, 2.96, 19.16], [-4.44, 4.44, 19.14], [-4.42, 4.44, 21.24], [-5.91, 2.97, 21.19], [-2.94, 8.86, 23.24], [-4.45, 4.41, 23.31], [-5.92, 5.92, 6.61], [-4.44, 7.4, 6.59], [-4.44, 7.4, 8.7], [-5.92, 5.92, 8.72], [-2.96, 8.88, 10.79], [-4.44, 7.4, 10.81], [-4.44, 7.4, 12.89], [-5.92, 8.88, 12.89], [-5.92, 5.92, 14.98], [-4.44, 7.4, 14.98], [-4.44, 7.4, 17.08], [-2.96, 5.92, 17.08], [-5.93, 5.92, 19.17], [-4.44, 7.4, 19.14], [-4.44, 7.4, 21.23], [-5.93, 5.93, 21.23], [-5.87, 5.88, 23.26], [-4.43, 7.38, 23.24], [-5.92, 8.88, 6.61], [-7.4, 4.44, 6.59], [-7.4, 4.44, 8.7], [-5.92, 8.88, 8.72], [-5.92, 5.92, 10.79], [-7.4, 4.44, 10.81], [-7.4, 4.44, 12.89], [-8.88, 5.92, 12.89], [-5.92, 8.88, 14.98], [-7.4, 4.44, 14.98], [-7.4, 4.44, 17.08], [-2.96, 8.88, 17.08], [-5.93, 8.88, 19.18], [-7.41, 4.44, 19.15], [-7.41, 4.45, 21.27], [-5.93, 8.87, 21.27], [-5.78, 8.9, 23.49], [-7.32, 4.45, 23.33], [-2.96, 2.96, 6.61], [-1.48, 4.44, 6.59], [-1.48, 4.44, 8.7], [-2.96, 2.96, 8.72], [-0.0, 5.92, 10.79], [-1.48, 4.44, 10.81], [-1.48, 4.44, 12.89], [-2.96, 5.92, 12.89], [-2.96, 2.96, 14.98], [-1.48, 4.44, 14.98], [-1.48, 4.44, 17.08], [-0.0, 2.96, 17.08], [-2.95, 2.96, 19.17], [-1.47, 4.44, 19.15], [-1.48, 4.45, 21.27], [-2.94, 2.98, 21.23], [-2.99, 2.94, 23.31], [-1.51, 4.5, 23.57], [-2.96, 5.92, 6.61], [-1.48, 7.4, 6.59], [-1.48, 7.4, 8.7], [-2.96, 5.92, 8.72], [-2.96, 2.96, 10.79], [-1.48, 7.4, 10.81], [-1.48, 7.4, 12.89], [-2.96, 8.88, 12.89], [-2.96, 5.92, 14.98], [-1.48, 7.4, 14.98], [-1.48, 7.4, 17.08], [-0.0, 5.92, 17.08], [-2.96, 5.92, 19.17], [-1.47, 7.4, 19.14], [-1.48, 7.39, 21.24], [-2.95, 5.9, 21.23], [-3.01, 5.97, 23.42], [-1.48, 7.43, 23.27], [2.96, 5.92, 6.61], [-10.36, 7.4, 6.59], [-10.36, 7.4, 8.7], [2.96, 5.92, 8.72], [-8.88, 8.88, 10.79], [-10.36, 7.4, 10.81], [-10.36, 7.4, 12.89], [0.0, 2.96, 12.89], [0.0, 0.0, 14.98], [-10.36, 7.4, 14.98], [-10.36, 7.4, 17.08], [-8.88, 5.92, 17.08], [-8.87, 11.83, 19.19], [-10.35, 7.4, 19.17], [-10.33, 7.39, 21.31], [-8.87, 11.82, 21.24], [0.0, 0.01, 23.29], [-10.37, 7.35, 23.35], [-0.0, 2.96, 6.61], [1.48, 4.44, 6.59], [1.48, 4.44, 8.7], [-0.0, 2.96, 8.72], [2.96, 5.92, 10.79], [1.48, 4.44, 10.81], [1.48, 4.44, 12.89], [0.0, 5.92, 12.89], [0.0, 2.96, 14.98], [1.48, 4.44, 14.98], [1.48, 4.44, 17.08], [-8.88, 8.88, 17.08], [0.01, 2.96, 19.19], [1.48, 4.43, 19.16], [1.47, 4.43, 21.3], [-0.01, 2.98, 21.27], [-0.04, 2.9, 23.45], [1.44, 4.5, 23.39], [-0.0, 5.92, 6.61], [-1.48, 1.48, 6.59], [-1.48, 1.48, 8.7], [-0.0, 5.92, 8.72], [-0.0, 2.96, 10.79], [-1.48, 1.48, 10.81], [-1.48, 1.48, 12.89], [-2.96, 2.96, 12.89], [0.0, 5.92, 14.98], [-1.48, 1.48, 14.98], [-1.48, 1.48, 17.08], [2.96, 5.92, 17.08], [0.01, 5.91, 19.17], [-1.47, 1.48, 19.15], [-1.47, 1.49, 21.24], [-0.02, 5.91, 21.24], [0.03, 6.01, 23.35], [-1.51, 1.48, 23.24], [-8.71, 4.73, 45.03], [-2.73, 1.89, 45.03], [-3.68, 8.4, 45.25], [0.36, 1.68, 45.07], [-10.61, 5.64, 44.46], [-4.61, 2.85, 44.47], [-4.04, 4.88, 44.14], [-8.92, 9.86, 44.17], [-4.83, 9.35, 44.35], [-1.17, 1.89, 44.26], [0.91, 4.47, 43.34], [-5.72, 6.08, 43.32], [-6.6, 4.04, 43.14], [-0.98, 0.5, 43.14], [-1.03, 3.31, 43.22], [-5.9, 8.33, 43.37], [-0.89, 5.9, 42.77], [-7.91, 6.71, 42.72], [-10.18, 5.13, 42.29], [-3.98, 2.77, 42.28], [-2.7, 4.64, 42.37], [-7.93, 8.92, 42.41], [-8.86, 5.97, 41.46], [-0.88, 7.1, 41.5], [1.98, 4.12, 41.52], [-4.8, 5.44, 41.5], [-6.1, 3.48, 41.01], [-0.23, 0.44, 41.0], [-9.91, 7.17, 40.75], [-2.53, 7.14, 40.86], [-7.85, 5.01, 40.45], [0.46, 6.86, 40.44], [-2.34, 4.51, 40.08], [-7.66, 8.64, 40.11], [-0.26, 2.4, 39.78], [-4.72, 8.29, 39.74], [-4.08, 6.06, 39.54], [-9.95, 9.09, 39.54], [2.57, 5.38, 39.06], [-5.41, 4.18, 39.06], [-1.31, 3.59, 39.03], [-6.33, 8.35, 39.03], [-7.47, 4.94, 38.24], [0.72, 6.55, 38.23], [-0.02, 4.45, 38.17], [-6.25, 6.82, 38.17], [-6.3, 9.56, 37.76], [-2.26, 2.84, 37.76], [-9.25, 6.35, 37.69], [-1.45, 7.16, 37.69], [-3.68, 5.55, 37.29], [-9.29, 9.09, 37.29], [-8.08, 10.97, 37.22], [-4.43, 3.45, 37.23], [-2.4, 6.41, 36.43], [-9.22, 7.56, 36.43], [-6.28, 4.62, 36.4], [1.7, 5.81, 36.39], [0.36, 3.93, 35.92], [-5.6, 6.82, 35.92], [-3.45, 7.59, 35.67], [-10.83, 7.62, 35.72], [-1.37, 5.49, 35.38], [-7.87, 7.32, 35.37], [-7.73, 10.9, 34.97], [-4.19, 3.14, 34.98], [-5.65, 8.79, 34.68], [-1.22, 2.84, 34.64], [-0.58, 0.62, 34.44], [-6.46, 3.65, 34.44], [-5.77, 5.85, 33.96], [1.04, 4.65, 33.96], [-6.69, 9.98, 33.93], [-2.84, 2.91, 33.93], [-1.02, 5.42, 33.14], [-7.62, 7.02, 33.13], [-8.37, 4.92, 33.07], [0.2, 7.29, 33.07], [-2.8, 4.12, 32.67], [-7.64, 9.23, 32.66], [-2.8, 6.82, 32.59], [-9.79, 7.63, 32.59], [-0.19, 0.1, 32.2], [-5.8, 3.65, 32.19], [-4.58, 5.52, 32.12], [-9.81, 9.84, 32.13], [-10.75, 6.88, 31.33], [-2.77, 8.03, 31.33], [0.17, 5.09, 31.3], [-6.64, 6.28, 31.29], [-7.98, 4.4, 30.82], [-2.1, 1.38, 30.82], [0.04, 2.17, 30.59], [-4.39, 8.1, 30.64], [-9.72, 5.94, 30.29], [-1.43, 7.75, 30.24], [-4.23, 5.44, 29.84], [-9.56, 9.53, 29.9], [-2.2, 3.22, 29.42], [-6.53, 9.27, 29.43], [-5.95, 6.98, 29.35], [-0.02, 4.12, 29.39], [0.77, 6.36, 28.82], [-7.25, 5.03, 28.81], [-3.22, 4.52, 28.79], [-8.2, 9.29, 28.87], [-9.34, 5.8, 28.04], [-1.09, 7.51, 27.99], [-1.84, 5.38, 28.08], [-8.07, 7.68, 28.13], [-8.23, 10.51, 27.6], [-4.14, 3.8, 27.47], [-10.96, 7.22, 27.39], [-3.26, 8.01, 27.49], [-5.57, 6.38, 27.05], [0.74, 4.12, 27.25], [1.88, 6.05, 27.04], [-6.5, 4.3, 26.95], [-4.19, 7.18, 26.26], [1.08, 2.66, 26.32], [-8.15, 5.67, 26.14], [-0.1, 6.51, 26.1], [-1.34, 4.78, 25.92], [-7.33, 7.64, 25.95], [-5.13, 8.58, 25.64], [-0.43, 2.68, 25.44], [-3.17, 6.05, 25.45], [-9.21, 8.7, 25.54]], "relaxed_positions_A": [[-8.88, 5.92, 6.61], [-7.4, 7.4, 6.59], [-7.4, 7.4, 8.7], [-8.88, 5.92, 8.72], [-5.92, 8.88, 10.79], [-7.4, 7.4, 10.81], [-7.4, 7.4, 12.89], [-8.88, 8.88, 12.89], [-8.88, 5.92, 14.98], [-7.4, 7.4, 14.98], [-7.4, 7.4, 17.08], [-5.92, 5.92, 17.08], [-8.88, 5.92, 19.19], [-7.41, 7.4, 19.18], [-7.41, 7.41, 21.29], [-8.86, 5.93, 21.32], [-8.89, 5.86, 23.54], [-7.33, 7.37, 23.7], [-8.88, 8.88, 6.61], [-7.4, 10.36, 6.59], [-7.4, 10.36, 8.7], [-8.88, 8.88, 8.72], [-8.88, 5.92, 10.79], [-7.4, 10.36, 10.81], [-7.4, 10.36, 12.89], [2.96, 5.92, 12.89], [-8.88, 8.88, 14.98], [-7.4, 10.36, 14.98], [-7.4, 10.36, 17.08], [-5.92, 8.88, 17.08], [-8.88, 8.88, 19.19], [-7.4, 10.35, 19.19], [-7.39, 10.34, 21.33], [-8.87, 8.87, 21.34], [-8.97, 8.92, 23.52], [-7.39, 10.32, 23.46], [-2.96, 8.88, 6.61], [-4.44, 4.44, 6.59], [-4.44, 4.44, 8.7], [-2.96, 8.88, 8.72], [-2.96, 5.92, 10.79], [-4.44, 4.44, 10.81], [-4.44, 4.44, 12.89], [-5.92, 5.92, 12.89], [-2.96, 8.88, 14.98], [-4.44, 4.44, 14.98], [-4.44, 4.44, 17.08], [-2.96, 2.96, 17.08], [-5.92, 2.96, 19.16], [-4.44, 4.44, 19.16], [-4.43, 4.44, 21.24], [-5.92, 2.97, 21.22], [-2.94, 8.86, 23.26], [-4.45, 4.41, 23.35], [-5.92, 5.92, 6.61], [-4.44, 7.4, 6.59], [-4.44, 7.4, 8.7], [-5.92, 5.92, 8.72], [-2.96, 8.88, 10.79], [-4.44, 7.4, 10.81], [-4.44, 7.4, 12.89], [-5.92, 8.88, 12.89], [-5.92, 5.92, 14.98], [-4.44, 7.4, 14.98], [-4.44, 7.4, 17.08], [-2.96, 5.92, 17.08], [-5.93, 5.92, 19.17], [-4.44, 7.4, 19.17], [-4.44, 7.4, 21.24], [-5.93, 5.93, 21.25], [-5.87, 5.88, 23.27], [-4.44, 7.39, 23.28], [-5.92, 8.88, 6.61], [-7.4, 4.44, 6.59], [-7.4, 4.44, 8.7], [-5.92, 8.88, 8.72], [-5.92, 5.92, 10.79], [-7.4, 4.44, 10.81], [-7.4, 4.44, 12.89], [-8.88, 5.92, 12.89], [-5.92, 8.88, 14.98], [-7.4, 4.44, 14.98], [-7.4, 4.44, 17.08], [-2.96, 8.88, 17.08], [-5.93, 8.88, 19.18], [-7.41, 4.44, 19.17], [-7.41, 4.45, 21.27], [-5.93, 8.87, 21.3], [-5.79, 8.91, 23.47], [-7.33, 4.45, 23.36], [-2.96, 2.96, 6.61], [-1.48, 4.44, 6.59], [-1.48, 4.44, 8.7], [-2.96, 2.96, 8.72], [-0.0, 5.92, 10.79], [-1.48, 4.44, 10.81], [-1.48, 4.44, 12.89], [-2.96, 5.92, 12.89], [-2.96, 2.96, 14.98], [-1.48, 4.44, 14.98], [-1.48, 4.44, 17.08], [0.0, 2.96, 17.08], [-2.96, 2.96, 19.16], [-1.48, 4.44, 19.16], [-1.48, 4.45, 21.25], [-2.95, 2.98, 21.25], [-3.0, 2.93, 23.32], [-1.51, 4.5, 23.62], [-2.96, 5.92, 6.61], [-1.48, 7.4, 6.59], [-1.48, 7.4, 8.7], [-2.96, 5.92, 8.72], [-2.96, 2.96, 10.79], [-1.48, 7.4, 10.81], [-1.48, 7.4, 12.89], [-2.96, 8.88, 12.89], [-2.96, 5.92, 14.98], [-1.48, 7.4, 14.98], [-1.48, 7.4, 17.08], [0.0, 5.92, 17.08], [-2.96, 5.92, 19.16], [-1.48, 7.4, 19.16], [-1.49, 7.39, 21.25], [-2.95, 5.9, 21.26], [-3.01, 5.97, 23.44], [-1.49, 7.42, 23.31], [2.96, 5.92, 6.61], [-10.36, 7.4, 6.59], [-10.36, 7.4, 8.7], [2.96, 5.92, 8.72], [-8.88, 8.88, 10.79], [-10.36, 7.4, 10.81], [-10.36, 7.4, 12.89], [0.0, 2.96, 12.89], [0.0, 0.0, 14.98], [-10.36, 7.4, 14.98], [-10.36, 7.4, 17.08], [-8.88, 5.92, 17.08], [-8.87, 11.83, 19.18], [-10.35, 7.4, 19.19], [-10.34, 7.39, 21.32], [-8.87, 11.81, 21.26], [-0.01, 0.0, 23.3], [-10.37, 7.34, 23.38], [-0.0, 2.96, 6.61], [1.48, 4.44, 6.59], [1.48, 4.44, 8.7], [-0.0, 2.96, 8.72], [2.96, 5.92, 10.79], [1.48, 4.44, 10.81], [1.48, 4.44, 12.89], [0.0, 5.92, 12.89], [0.0, 2.96, 14.98], [1.48, 4.44, 14.98], [1.48, 4.44, 17.08], [-8.88, 8.88, 17.08], [0.01, 2.96, 19.18], [1.48, 4.43, 19.18], [1.47, 4.43, 21.3], [-0.01, 2.98, 21.3], [-0.05, 2.89, 23.46], [1.43, 4.49, 23.43], [-0.0, 5.92, 6.61], [-1.48, 1.48, 6.59], [-1.48, 1.48, 8.7], [-0.0, 5.92, 8.72], [-0.0, 2.96, 10.79], [-1.48, 1.48, 10.81], [-1.48, 1.48, 12.89], [-2.96, 2.96, 12.89], [0.0, 5.92, 14.98], [-1.48, 1.48, 14.98], [-1.48, 1.48, 17.08], [2.96, 5.92, 17.08], [0.0, 5.91, 19.17], [-1.48, 1.48, 19.17], [-1.47, 1.48, 21.25], [-0.02, 5.9, 21.25], [0.02, 6.01, 23.33], [-1.51, 1.48, 23.26], [-8.71, 4.74, 45.03], [-2.72, 1.9, 45.03], [-3.68, 8.4, 45.25], [0.37, 1.68, 45.07], [-10.61, 5.64, 44.46], [-4.6, 2.85, 44.48], [-4.04, 4.89, 44.15], [-8.92, 9.86, 44.17], [-4.83, 9.35, 44.35], [-1.17, 1.9, 44.26], [0.91, 4.47, 43.34], [-5.72, 6.09, 43.32], [-6.6, 4.05, 43.14], [-0.97, 0.5, 43.14], [-1.03, 3.32, 43.22], [-5.9, 8.33, 43.37], [-0.88, 5.9, 42.77], [-7.91, 6.72, 42.73], [-10.18, 5.14, 42.3], [-3.98, 2.78, 42.28], [-2.7, 4.65, 42.37], [-7.93, 8.93, 42.41], [-8.85, 5.97, 41.47], [-0.88, 7.11, 41.5], [1.98, 4.12, 41.52], [-4.8, 5.45, 41.5], [-6.09, 3.48, 41.01], [-0.22, 0.45, 41.0], [-9.91, 7.17, 40.75], [-2.52, 7.15, 40.86], [-7.84, 5.01, 40.45], [0.46, 6.86, 40.44], [-2.34, 4.52, 40.08], [-7.66, 8.64, 40.11], [-0.26, 2.41, 39.78], [-4.71, 8.3, 39.74], [-4.07, 6.07, 39.54], [-9.95, 9.1, 39.54], [2.57, 5.39, 39.06], [-5.41, 4.19, 39.06], [-1.3, 3.6, 39.03], [-6.33, 8.36, 39.03], [-7.47, 4.95, 38.24], [0.73, 6.55, 38.23], [-0.02, 4.45, 38.17], [-6.25, 6.82, 38.17], [-6.29, 9.57, 37.77], [-2.25, 2.85, 37.76], [-9.24, 6.36, 37.69], [-1.44, 7.16, 37.69], [-3.68, 5.55, 37.29], [-9.29, 9.1, 37.29], [-8.07, 10.97, 37.22], [-4.43, 3.45, 37.23], [-2.4, 6.41, 36.43], [-9.22, 7.56, 36.43], [-6.28, 4.62, 36.4], [1.7, 5.81, 36.39], [0.37, 3.94, 35.92], [-5.59, 6.83, 35.92], [-3.45, 7.6, 35.67], [-10.83, 7.63, 35.72], [-1.37, 5.49, 35.39], [-7.86, 7.33, 35.37], [-7.72, 10.9, 34.97], [-4.19, 3.15, 34.98], [-5.64, 8.8, 34.69], [-1.22, 2.85, 34.64], [-0.58, 0.62, 34.44], [-6.46, 3.65, 34.44], [-5.77, 5.86, 33.96], [1.05, 4.66, 33.97], [-6.69, 9.99, 33.93], [-2.83, 2.91, 33.93], [-1.01, 5.42, 33.14], [-7.62, 7.03, 33.13], [-8.36, 4.93, 33.07], [0.2, 7.3, 33.07], [-2.8, 4.12, 32.67], [-7.64, 9.24, 32.66], [-2.79, 6.83, 32.59], [-9.79, 7.63, 32.59], [-0.19, 0.11, 32.2], [-5.79, 3.65, 32.19], [-4.58, 5.53, 32.12], [-9.81, 9.84, 32.13], [-10.74, 6.88, 31.33], [-2.76, 8.04, 31.33], [0.17, 5.09, 31.3], [-6.64, 6.29, 31.29], [-7.98, 4.41, 30.82], [-2.1, 1.38, 30.82], [0.04, 2.19, 30.62], [-4.4, 8.1, 30.66], [-9.71, 5.94, 30.31], [-1.42, 7.75, 30.27], [-4.22, 5.43, 29.86], [-9.55, 9.53, 29.92], [-2.18, 3.23, 29.46], [-6.53, 9.26, 29.49], [-5.94, 6.97, 29.34], [-0.0, 4.12, 29.37], [0.79, 6.35, 28.85], [-7.24, 5.03, 28.83], [-3.21, 4.51, 28.8], [-8.19, 9.29, 28.88], [-9.33, 5.82, 28.05], [-1.09, 7.49, 27.99], [-1.82, 5.36, 28.1], [-8.04, 7.68, 28.16], [-8.22, 10.53, 27.65], [-4.14, 3.79, 27.5], [-10.94, 7.25, 27.43], [-3.27, 8.0, 27.54], [-5.57, 6.36, 27.06], [0.76, 4.16, 27.25], [1.9, 6.08, 27.04], [-6.51, 4.29, 26.96], [-4.19, 7.17, 26.29], [1.09, 2.67, 26.34], [-8.13, 5.66, 26.18], [-0.09, 6.55, 26.16], [-1.31, 4.8, 25.91], [-7.31, 7.65, 25.95], [-5.12, 8.59, 25.7], [-0.43, 2.68, 25.48], [-3.14, 6.06, 25.5], [-9.2, 8.7, 25.58]], "largest_force_eV_per_A": 0.043}, "run_times": ["structure search with the learned potential PET-MAD and D3 (308 atoms): 854 s on 16 vCPUs (AMD EPYC).", "r²SCAN+rVV10 potentials and edges of a bulk crystal in our DFT code, 2 runs (2 to 32 atoms): 6 to 24 s each on 16 vCPUs (Intel Xeon).", "HSE06 band edges of a bulk crystal in our DFT code (2 atoms): 4 s on 16 vCPUs (AMD EPYC).", "HSE06 band edges of a bulk crystal in our DFT code (32 atoms): 8 s on 60 vCPUs (AMD EPYC).", "r²SCAN+rVV10 relaxation of a slab in our DFT code, 4 runs (128 to 308 atoms): 203 to 3,770 s each on 16 vCPUs (Intel Xeon).", "r²SCAN+rVV10 single point of a slab in our DFT code, 3 runs (128 to 308 atoms): 53 to 553 s each on 16 vCPUs (AMD EPYC, Intel Xeon)."]}